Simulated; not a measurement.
{"material": "P4/nmm SnO(001) on Cmcm Ta₃N₅(110)", "family": "junctions of semiconductors and insulators", "design": {"substrate": "Ta3N5", "film": "SnO", "fit": 1}, "method": "One abrupt interface between two stoichiometric slabs in vacuum, at 0 K, with the film strained to the substrate. Indices are on the axes of each space group's standard setting. Each crystal was relaxed beforehand in r²SCAN+rVV10 in VASP. The learned potential PET-MAD ranked its faces and endings, and with D3 chose the arrangement, and but for magnetic metals and some other magnets set the film's thinning and inner displacements and each slab's far face, which DFT holds as they are. r²SCAN+rVV10 in our DFT code (PAW, 480 eV, dipole correction) relaxed up to 6 Å on each side of the interface, and the same atoms of each slab alone, for up to three pairs of endings. The values are those of the pair with the highest work of separation less the cost of its two cuts, which is the potential's less what the bare slabs gain in DFT. Band edges are those of the unstrained bulk crystals in HSE06, plus any spin–orbit shift from r²SCAN in VASP, lined up by the atoms' potentials in each slab's middle, and followed to the interface along any field there.", "check_against_measurements": {"summary": "The valence offsets were compared with published measurements on 103 pairs, whatever face was measured, and the conduction offsets on 40, many of them derived from measured gaps. They were 0.91 and 0.93 eV off (root mean square). Half of the valence offsets were within 0.38 eV, but 19 missed by over 1 eV, and the worst by 3.9 eV. Sorted afterwards, those with a face that is said to be made neutral by a partly filled plane, or with a warning of a field, did no better than predicting no change, and those with a gap of over 6 eV were about 1.2 eV off. The work and the dipole are unchecked. About a fifth of the library was added after this comparison: most of its magnets, ordered alloys and semimetals, every crystal of over 24 atoms, and those with Pr, Nd or a noble gas.", "properties": {"valence offset": {"bar": "missed, with a mean error in a change of 0.92 eV, against a bar of 0.35 and 1.76 for predicting no change", "least_change_taken_as_resolved": "0.95 eV"}, "conduction offset": {"bar": "missed, with a mean error in a change of 0.70 eV, against a bar of 0.35 and 1.42 for predicting no change", "least_change_taken_as_resolved": "0.95 eV"}}}, "known_limit": "Our DFT code often warns that a k-mesh, which is shifted off Γ, lacks the crystal's symmetry. For 107 bulk crystals with that warning, the HSE06 gaps were within 0.1 eV of VASP's. Its effect on the slabs is untested.", "warnings": ["Nothing tests how far the two crystals would react in time, or whether this interface could be grown. Other faces, endings or oxygen contents can give very different values."], "caution": "Some of these results are doubtful; see the notes after them.", "substrate": {"formula": "Ta3N5", "space_group": "Cmcm", "lattice_lengths_A": [3.874, 10.24, 10.272], "face": "(110)", "cells_in_the_ending": 1, "outer_planes_before_relaxing": "N₃, Ta₃ at 0.6 Å, N₂ at 0.9 Å, N₂ at 1.3 Å", "on_the_relaxed_bare_face": "each element's outermost atom lies at a depth of 0.0 Å for N and 0.5 Å for Ta", "hse06_gap_eV": 2.24, "r2scan_rvv10_gap_without_spin_orbit_coupling_eV": 1.58, "spin_orbit_coupling_included": true, "bare_ionisation_energy_eV": 6.24, "bare_electron_affinity_eV": 4.01}, "film": {"formula": "SnO", "space_group": "P4/nmm", "lattice_lengths_A": [3.797, 3.797, 4.771], "face": "(001)", "cells_in_the_ending": 1, "outer_planes_before_relaxing": "Sn, O₂ at 1.2 Å, Sn at 2.3 Å", "on_the_relaxed_bare_face": "each element's outermost atom lies at a depth of 0.0 Å for Sn and 1.2 Å for O", "note": "The lattice lengths are the unstrained crystal's, and the bare levels the strained film's.", "hse06_gap_eV": 0.24, "r2scan_rvv10_gap_without_spin_orbit_coupling_eV": -0.01, "spin_orbit_coupling_included": true, "bare_ionisation_energy_eV": 4.37, "bare_electron_affinity_eV": 4.12}, "fit": "4 cells of SnO(001) on 1 of Ta₃N₅(110), with [110] along [1-10], in 56.2 Å² and 192 atoms; the film is strained by +1.9% and −4.4% in the plane and +1.1% along its normal", "values": {"valence_offset_eV": 1.73, "conduction_offset_eV": -0.27, "work_of_separation_J_per_m2": 0.57, "shortest_distance_across_A": 2.36, "interface_dipole_eV": -0.15, "alignment": "straddling (type I), with the lower conduction edge in SnO and the higher valence edge in SnO"}, "standard_errors": {}, "definitions": {"valence_offset_eV": "The film's valence edge less the substrate's.", "conduction_offset_eV": "The film's conduction edge less the substrate's.", "work_of_separation_J_per_m2": "The energy to part the interface into two relaxed slabs, with the film still strained.", "shortest_distance_across_A": "The shortest distance between an atom of the substrate and one of the film.", "interface_dipole_eV": "How far joining raises the film's levels against the substrate's, from where a common vacuum level puts them."}, "search": ["the learned potential PET-MAD, with D3's dispersion, relaxed 32 placings, and has a work of separation of 0.63 J/m² for this one", "Ta₃N₅ ends, before relaxing and in one cell of its face, in N₃, Ta₃ at 0.6 Å, N₂ at 0.9 Å, N₂ at 1.3 Å", "SnO ends, before relaxing and in one cell of its face, in Sn, O₂ at 1.2 Å, Sn at 2.3 Å"], "other_endings": [], "bonding": "shortest distance across 2.36 Å (Sn–N, the film's atom first); contacts within 1.17 times their covalent radii and 0.7 Å of both atoms' shortest: Sn–N 1.8 per nm² at 2.36 Å, Sn–Ta 5.3 per nm² at 2.91–3.12 Å", "structure": {"cell_A": [[5.474, 0.0, 0.0], [0.0, 10.272, 0.0], [0.0, 0.0, 61.44]], "symbols": "N N N Ta Ta Ta N N N N Ta Ta Ta N N N N N N Ta Ta Ta N N N N Ta Ta Ta N N N N N N Ta Ta Ta N N N N Ta Ta Ta N N N N N N Ta Ta Ta N N N N Ta Ta Ta N N N N N N Ta Ta Ta N N N N Ta Ta Ta N N N N N N Ta Ta Ta N N N N Ta Ta Ta N N N N N N Ta Ta Ta N N N N Ta Ta Ta N N N Sn O O Sn Sn O O Sn Sn O O Sn Sn O O Sn Sn O O Sn Sn O O Sn Sn O O Sn Sn O O Sn Sn O O Sn Sn O O Sn Sn O O Sn Sn O O Sn Sn O O Sn Sn O O Sn Sn O O Sn Sn O O Sn Sn O O Sn Sn O O Sn Sn O O Sn Sn O O Sn", "substrate_atoms": 112, "positions_from_the_learned_potential_A": [[0.02, 9.51, 6.6], [0.02, 5.9, 6.6], [0.72, 2.57, 6.9], [0.86, 7.7, 7.14], [1.36, 4.5, 7.32], [1.37, 0.64, 7.32], [2.43, 9.01, 7.44], [2.42, 6.4, 7.44], [3.3, 1.21, 7.8], [3.3, 3.93, 7.8], [4.07, 5.76, 8.08], [4.07, 9.65, 8.08], [4.64, 2.57, 8.36], [5.16, 7.7, 8.63], [0.37, 0.75, 8.89], [0.37, 4.38, 8.89], [3.91, 9.51, 10.19], [3.91, 5.9, 10.19], [4.57, 2.57, 10.45], [4.96, 7.7, 10.65], [0.09, 4.53, 10.88], [0.09, 0.61, 10.88], [0.92, 9.05, 11.24], [0.92, 6.36, 11.23], [1.83, 1.22, 11.5], [1.83, 3.91, 11.5], [2.66, 5.75, 11.82], [2.66, 9.66, 11.82], [3.27, 2.57, 12.05], [3.65, 7.7, 12.19], [4.33, 0.76, 12.45], [4.33, 4.38, 12.45], [2.53, 9.52, 13.84], [2.53, 5.89, 13.84], [3.21, 2.57, 14.1], [3.6, 7.7, 14.24], [4.2, 4.52, 14.47], [4.2, 0.62, 14.47], [5.03, 9.05, 14.78], [5.03, 6.36, 14.78], [0.46, 1.22, 15.13], [0.46, 3.91, 15.13], [1.29, 5.75, 15.44], [1.29, 9.66, 15.44], [1.89, 2.57, 15.67], [2.28, 7.7, 15.81], [2.96, 0.76, 16.07], [2.96, 4.38, 16.07], [1.16, 9.52, 17.46], [1.16, 5.89, 17.46], [1.84, 2.57, 17.72], [2.23, 7.7, 17.86], [2.83, 4.52, 18.09], [2.83, 0.62, 18.09], [3.66, 9.05, 18.41], [3.66, 6.36, 18.41], [4.56, 1.22, 18.75], [4.56, 3.91, 18.75], [5.39, 5.75, 19.06], [5.39, 9.66, 19.06], [0.52, 2.57, 19.29], [0.91, 7.7, 19.44], [1.59, 0.76, 19.7], [1.59, 4.38, 19.7], [5.26, 9.52, 21.08], [5.26, 5.89, 21.08], [0.47, 2.57, 21.34], [0.86, 7.7, 21.49], [1.46, 4.52, 21.72], [1.46, 0.62, 21.72], [2.29, 9.05, 22.03], [2.29, 6.36, 22.03], [3.19, 1.22, 22.37], [3.19, 3.91, 22.37], [4.02, 5.75, 22.69], [4.02, 9.66, 22.69], [4.63, 2.57, 22.92], [5.01, 7.7, 23.06], [0.22, 0.76, 23.32], [0.22, 4.38, 23.32], [3.89, 9.52, 24.71], [3.89, 5.89, 24.71], [4.58, 2.57, 24.97], [4.96, 7.7, 25.11], [0.09, 4.52, 25.34], [0.09, 0.62, 25.34], [0.93, 9.05, 25.61], [0.93, 6.35, 25.61], [1.82, 1.23, 25.98], [1.82, 3.91, 25.98], [2.65, 5.74, 26.27], [2.65, 9.67, 26.27], [3.28, 2.57, 26.52], [3.7, 7.7, 26.7], [4.31, 0.75, 26.96], [4.31, 4.38, 26.96], [2.37, 9.43, 28.26], [2.36, 5.98, 28.26], [3.14, 2.57, 28.57], [3.61, 7.7, 28.73], [4.2, 4.51, 29.04], [4.2, 0.62, 29.04], [4.94, 9.06, 29.32], [4.94, 6.34, 29.32], [0.39, 1.25, 29.68], [0.39, 3.88, 29.68], [1.38, 5.77, 29.87], [1.38, 9.63, 29.87], [1.93, 2.57, 30.08], [2.07, 7.7, 30.41], [2.81, 0.68, 30.51], [2.81, 4.46, 30.51], [3.34, 5.15, 54.84], [1.96, 6.43, 53.66], [4.7, 6.43, 53.66], [3.33, 7.72, 52.49], [3.33, 5.14, 49.91], [1.96, 6.42, 48.74], [4.7, 6.42, 48.74], [3.33, 7.71, 47.58], [3.33, 5.14, 45.09], [1.96, 6.42, 43.92], [4.7, 6.42, 43.92], [3.33, 7.71, 42.75], [3.33, 5.14, 40.27], [1.96, 6.42, 39.1], [4.7, 6.42, 39.1], [3.33, 7.71, 37.93], [3.32, 5.24, 35.05], [2.25, 6.41, 33.6], [5.09, 6.29, 34.38], [3.39, 7.71, 32.35], [3.34, 0.01, 54.84], [1.96, 1.3, 53.66], [4.7, 1.3, 53.66], [3.33, 2.58, 52.49], [3.33, 0.0, 49.91], [1.96, 1.29, 48.74], [4.7, 1.29, 48.74], [3.33, 2.57, 47.58], [3.33, 0.0, 45.09], [1.96, 1.29, 43.92], [4.7, 1.29, 43.92], [3.33, 2.57, 42.75], [3.33, 0.0, 40.27], [1.96, 1.29, 39.1], [4.7, 1.29, 39.1], [3.33, 2.57, 37.93], [3.33, 10.18, 35.05], [1.59, 1.27, 33.99], [4.32, 1.27, 33.72], [2.9, 2.57, 32.84], [0.6, 7.72, 54.84], [4.7, 9.0, 53.66], [1.96, 9.0, 53.66], [0.6, 0.01, 52.49], [0.59, 7.71, 49.91], [4.7, 8.99, 48.74], [1.96, 8.99, 48.74], [0.59, 0.0, 47.58], [0.59, 7.71, 45.09], [4.7, 8.99, 43.92], [1.96, 8.99, 43.92], [0.59, 0.0, 42.75], [0.59, 7.71, 40.27], [4.7, 8.99, 39.1], [1.96, 8.99, 39.1], [0.59, 0.0, 37.93], [0.93, 7.71, 35.16], [5.1, 9.13, 34.38], [2.26, 9.01, 33.6], [0.5, 10.16, 32.82], [0.6, 2.58, 54.84], [4.7, 3.86, 53.66], [1.96, 3.86, 53.66], [0.6, 5.15, 52.49], [0.59, 2.57, 49.91], [4.7, 3.86, 48.74], [1.96, 3.86, 48.74], [0.59, 5.14, 47.58], [0.59, 2.57, 45.09], [4.7, 3.86, 43.92], [1.96, 3.86, 43.92], [0.59, 5.14, 42.75], [0.59, 2.57, 40.27], [4.7, 3.86, 39.1], [1.96, 3.86, 39.1], [0.59, 5.14, 37.93], [0.22, 2.57, 35.02], [4.32, 3.87, 33.73], [1.59, 3.87, 34.0], [0.5, 5.26, 32.82]], "relaxed_positions_A": [[0.02, 9.51, 6.6], [0.02, 5.9, 6.6], [0.72, 2.57, 6.9], [0.86, 7.7, 7.14], [1.36, 4.5, 7.32], [1.37, 0.64, 7.32], [2.43, 9.01, 7.44], [2.42, 6.4, 7.44], [3.3, 1.21, 7.8], [3.3, 3.93, 7.8], [4.07, 5.76, 8.08], [4.07, 9.65, 8.08], [4.64, 2.57, 8.36], [5.16, 7.7, 8.63], [0.37, 0.75, 8.89], [0.37, 4.38, 8.89], [3.91, 9.51, 10.19], [3.91, 5.9, 10.19], [4.57, 2.57, 10.45], [4.96, 7.7, 10.65], [0.09, 4.53, 10.88], [0.09, 0.61, 10.88], [0.92, 9.05, 11.24], [0.92, 6.36, 11.23], [1.83, 1.22, 11.5], [1.83, 3.91, 11.5], [2.66, 5.75, 11.82], [2.66, 9.66, 11.82], [3.27, 2.57, 12.05], [3.65, 7.7, 12.19], [4.33, 0.76, 12.45], [4.33, 4.38, 12.45], [2.53, 9.52, 13.84], [2.53, 5.89, 13.84], [3.21, 2.57, 14.1], [3.6, 7.7, 14.24], [4.2, 4.52, 14.47], [4.2, 0.62, 14.47], [5.03, 9.05, 14.78], [5.03, 6.36, 14.78], [0.46, 1.22, 15.13], [0.46, 3.91, 15.13], [1.29, 5.75, 15.44], [1.29, 9.66, 15.44], [1.89, 2.57, 15.67], [2.28, 7.7, 15.81], [2.96, 0.76, 16.07], [2.96, 4.38, 16.07], [1.16, 9.52, 17.46], [1.16, 5.89, 17.46], [1.84, 2.57, 17.72], [2.23, 7.7, 17.86], [2.83, 4.52, 18.09], [2.83, 0.62, 18.09], [3.66, 9.05, 18.41], [3.66, 6.36, 18.41], [4.56, 1.22, 18.75], [4.56, 3.91, 18.75], [5.39, 5.75, 19.06], [5.39, 9.66, 19.06], [0.52, 2.57, 19.29], [0.91, 7.7, 19.44], [1.59, 0.76, 19.7], [1.59, 4.38, 19.7], [5.26, 9.52, 21.08], [5.26, 5.89, 21.08], [0.47, 2.57, 21.34], [0.86, 7.7, 21.49], [1.46, 4.52, 21.72], [1.46, 0.62, 21.72], [2.29, 9.05, 22.03], [2.29, 6.36, 22.03], [3.19, 1.22, 22.37], [3.19, 3.91, 22.37], [4.02, 5.75, 22.69], [4.02, 9.66, 22.69], [4.63, 2.57, 22.92], [5.01, 7.7, 23.06], [0.22, 0.76, 23.32], [0.22, 4.38, 23.32], [3.89, 9.52, 24.71], [3.89, 5.89, 24.71], [4.58, 2.57, 24.97], [4.96, 7.7, 25.11], [0.09, 4.52, 25.34], [0.09, 0.62, 25.34], [0.92, 9.05, 25.62], [0.92, 6.36, 25.62], [1.82, 1.23, 25.98], [1.82, 3.91, 25.98], [2.65, 5.74, 26.28], [2.65, 9.67, 26.28], [3.27, 2.57, 26.53], [3.67, 7.7, 26.7], [4.31, 0.75, 26.96], [4.31, 4.38, 26.96], [2.42, 9.48, 28.28], [2.42, 5.93, 28.28], [3.15, 2.57, 28.57], [3.6, 7.7, 28.75], [4.18, 4.54, 29.03], [4.18, 0.6, 29.03], [4.97, 9.05, 29.33], [4.97, 6.35, 29.33], [0.4, 1.25, 29.66], [0.4, 3.88, 29.67], [1.37, 5.74, 29.87], [1.37, 9.67, 29.87], [1.94, 2.57, 30.08], [2.13, 7.7, 30.38], [2.83, 0.7, 30.52], [2.83, 4.44, 30.52], [3.34, 5.15, 54.7], [1.97, 6.43, 53.52], [4.71, 6.43, 53.52], [3.34, 7.72, 52.35], [3.34, 5.14, 49.77], [1.97, 6.42, 48.6], [4.71, 6.42, 48.6], [3.34, 7.71, 47.43], [3.34, 5.14, 44.95], [1.97, 6.42, 43.78], [4.71, 6.42, 43.78], [3.34, 7.71, 42.61], [3.34, 5.14, 40.12], [1.97, 6.42, 38.96], [4.71, 6.42, 38.96], [3.34, 7.71, 37.79], [3.32, 5.23, 35.06], [2.23, 6.41, 33.64], [5.06, 6.3, 34.35], [3.39, 7.71, 32.38], [3.34, 0.01, 54.7], [1.97, 1.3, 53.52], [4.71, 1.3, 53.52], [3.34, 2.58, 52.35], [3.34, 0.0, 49.77], [1.97, 1.29, 48.6], [4.71, 1.29, 48.6], [3.34, 2.57, 47.43], [3.34, 0.0, 44.95], [1.97, 1.29, 43.78], [4.71, 1.29, 43.78], [3.34, 2.57, 42.61], [3.34, 0.0, 40.12], [1.97, 1.29, 38.96], [4.71, 1.29, 38.96], [3.34, 2.57, 37.79], [3.32, 10.18, 35.06], [1.57, 1.26, 34.01], [4.3, 1.26, 33.71], [2.86, 2.57, 32.84], [0.61, 7.72, 54.7], [4.71, 9.0, 53.52], [1.97, 9.0, 53.52], [0.6, 0.01, 52.35], [0.6, 7.71, 49.77], [4.7, 8.99, 48.6], [1.97, 8.99, 48.6], [0.6, 0.0, 47.43], [0.6, 7.71, 44.95], [4.7, 8.99, 43.78], [1.97, 8.99, 43.78], [0.6, 0.0, 42.61], [0.6, 7.71, 40.12], [4.7, 8.99, 38.96], [1.97, 8.99, 38.96], [0.6, 0.0, 37.79], [0.88, 7.71, 35.19], [5.06, 9.11, 34.35], [2.23, 9.0, 33.64], [0.51, 10.15, 32.83], [0.61, 2.58, 54.7], [4.71, 3.86, 53.52], [1.97, 3.86, 53.52], [0.6, 5.15, 52.35], [0.6, 2.57, 49.77], [4.7, 3.86, 48.6], [1.97, 3.86, 48.6], [0.6, 5.14, 47.43], [0.6, 2.57, 44.95], [4.7, 3.86, 43.78], [1.97, 3.86, 43.78], [0.6, 5.14, 42.61], [0.6, 2.57, 40.12], [4.7, 3.86, 38.96], [1.97, 3.86, 38.96], [0.6, 5.14, 37.79], [0.2, 2.57, 35.03], [4.3, 3.88, 33.71], [1.57, 3.88, 34.01], [0.51, 5.26, 32.83]], "largest_force_eV_per_A": 0.036}, "notes_on_the_results": {"warnings": ["r²SCAN all but closes SnO's gap, so its edges are less sure.", "The crystals have begun to react or mix, and the values include that. These atoms have lost at least half of their shortest bonds to their own crystal, and are bonded to the other: 1 Sn of SnO (from O to N)."]}, "run_times": ["structure search with the learned potential PET-MAD and D3 (192 atoms): 585 s on 16 vCPUs (AMD EPYC).", "r²SCAN+rVV10 potentials and edges of a bulk crystal in our DFT code, 2 runs (4 to 16 atoms): 6 to 7 s each on 16 vCPUs (AMD EPYC, Intel Xeon).", "HSE06 band edges of a bulk crystal in our DFT code, 2 runs (4 to 16 atoms): 8 to 13 s each on 16 vCPUs (AMD EPYC).", "r²SCAN+rVV10 relaxation of a slab in our DFT code, 3 runs (80 to 192 atoms): 69 to 533 s each on 16 vCPUs (AMD EPYC, Intel Xeon).", "r²SCAN+rVV10 single point of a slab in our DFT code, 3 runs (80 to 192 atoms): 24 to 410 s each on 16 vCPUs (AMD EPYC, Intel Xeon)."]}